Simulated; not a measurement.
{"material": "amorphous Si₇₁Sr₂₉ oxide", "family": "silicate, aluminate and oxynitride glasses", "design": {"Al": 0, "Mg": 0, "Sr": 29, "La": 0, "Y": 0, "Sc": 0, "Ta": 0, "Ti": 0, "nitrogen": 0}, "nominal_atomic_percent": {"Si": 26.2, "Sr": 10.7, "O": 63.1}, "method": "One small cell of this glass, which a learned potential quenched from the melt. r²SCAN in the DFT code relaxed the atoms without spin, in a cell whose volume the potential had set, and HSE06 was run on the result. A gap lies between a cell's highest filled and lowest empty levels at Γ, so tail and defect states count. The formation energy is from the elements' crystals and O₂ and N₂ molecules, with no correction. The quench is many orders of magnitude faster than any real melt's, and the glass has no hydrogen or pores, so a deposited film may be denser or lighter. This composition may crystallise or unmix when it is really melted.", "check_against_measurements": "None of these values has been checked against measurements.", "atoms_in_the_cell": {"O": 51, "Si": 21, "Sr": 9}, "shows_crystalline_order": false, "formation_energy_ev_per_atom": -3.07, "r2scan_gap_ev": 4.634, "hse06_gap_ev": 5.68, "relaxation": {"converged": true, "steps": 7, "energy_change_ev": -0.098, "largest_force_left_ev_per_angstrom": 0.04}, "structure_from_the_learned_potential": {"cubic_cell_side_angstrom": 10.686, "positions_angstrom": {"O": [[2.857, 6.942, 8.602], [7.718, 3.225, 0.817], [7.827, 7.431, 4.052], [0.032, 9.649, 1.244], [9.054, 8.808, 5.905], [8.41, 8.908, 1.903], [3.884, 1.721, 3.463], [8.705, 1.207, 8.743], [9.928, 10.133, 3.732], [6.167, 1.54, 2.211], [0.339, 6.276, 9.544], [7.594, 6.641, 6.573], [8.664, 0.77, 1.668], [6.443, 8.874, 5.893], [4.351, 8.777, 4.332], [0.527, 1.409, 7.687], [1.785, 8.29, 10.437], [9.243, 6.414, 1.937], [5.041, 6.017, 4.298], [1.542, 7.755, 2.204], [2.059, 3.117, 0.518], [10.093, 3.686, 7.092], [1.871, 3.529, 8.081], [6.681, 6.976, 1.659], [3.906, 7.373, 6.363], [6.294, 0.745, 7.93], [1.546, 2.74, 5.564], [0.94, 9.749, 5.703], [5.985, 3.031, 4.421], [0.037, 10.165, 9.225], [0.064, 7.651, 4.358], [8.816, 4.385, 3.523], [2.643, 5.764, 0.217], [4.163, 2.233, 7.469], [5.482, 6.588, 8.314], [2.57, 6.658, 4.32], [3.937, 0.098, 9.086], [0.586, 1.716, 2.205], [6.701, 0.96, 10.529], [3.958, 3.798, 9.658], [2.653, 10.137, 1.581], [0.655, 5.41, 3.191], [7.554, 9.498, 9.364], [4.306, 10.414, 6.497], [7.23, 4.478, 7.929], [7.816, 6.63, 9.33], [5.898, 0.294, 4.473], [3.892, 4.826, 7.168], [10.586, 2.091, 10.227], [10.366, 4.076, 1.219], [4.19, 4.099, 1.641]], "Si": [[9.464, 10.147, 2.164], [7.718, 7.933, 5.596], [1.816, 6.721, 9.884], [0.79, 2.898, 6.975], [8.001, 7.407, 2.432], [7.346, 0.369, 9.12], [5.242, 9.769, 5.294], [4.027, 6.391, 7.612], [10.322, 0.997, 9.0], [4.076, 7.194, 4.731], [9.892, 4.981, 2.52], [10.366, 9.109, 4.985], [7.413, 1.705, 1.138], [5.474, 1.684, 3.716], [3.224, 4.266, 0.399], [1.58, 9.046, 1.218], [0.531, 2.671, 0.968], [7.065, 6.05, 8.044], [1.202, 6.904, 3.508], [3.467, 3.541, 8.12], [4.679, 0.705, 7.808]], "Sr": [[5.975, 8.028, 10.334], [1.727, 0.769, 4.018], [6.411, 4.663, 2.485], [9.554, 8.208, 10.013], [3.416, 4.038, 4.395], [8.065, 3.824, 5.77], [3.983, 1.234, 0.778], [9.197, 4.305, 9.538], [2.003, 9.632, 7.889]]}}, "structure_relaxed_by_dft": {"cubic_cell_side_angstrom": 10.686, "positions_angstrom": {"O": [[2.881, 6.917, 8.631], [7.733, 3.202, 0.791], [7.811, 7.458, 4.062], [0.042, 9.668, 1.237], [9.044, 8.862, 5.912], [8.426, 8.894, 1.894], [3.876, 1.692, 3.433], [8.726, 1.195, 8.757], [9.929, 10.143, 3.725], [6.162, 1.56, 2.187], [0.348, 6.27, 9.505], [7.61, 6.697, 6.594], [8.657, 0.75, 1.653], [6.431, 8.897, 5.902], [4.324, 8.797, 4.361], [0.562, 1.39, 7.709], [1.77, 8.276, 10.439], [9.23, 6.4, 1.967], [4.997, 6.041, 4.275], [1.523, 7.78, 2.227], [2.055, 3.13, 0.535], [10.094, 3.651, 7.12], [1.879, 3.539, 8.118], [6.686, 6.977, 1.675], [3.903, 7.366, 6.374], [6.314, 0.752, 7.926], [1.574, 2.741, 5.6], [0.925, 9.756, 5.697], [5.958, 3.024, 4.399], [0.039, 10.147, 9.23], [0.014, 7.657, 4.357], [8.828, 4.329, 3.515], [2.624, 5.768, 0.253], [4.181, 2.249, 7.504], [5.499, 6.602, 8.311], [2.529, 6.706, 4.349], [3.926, 0.109, 9.073], [0.589, 1.731, 2.204], [6.7, 0.951, 10.511], [3.97, 3.818, 9.683], [2.681, 10.107, 1.541], [0.654, 5.409, 3.192], [7.552, 9.488, 9.341], [4.325, 10.47, 6.484], [7.218, 4.48, 7.864], [7.833, 6.588, 9.33], [5.916, 0.292, 4.44], [3.906, 4.829, 7.191], [10.604, 2.072, 10.234], [10.363, 4.087, 1.209], [4.194, 4.1, 1.645]], "Si": [[9.469, 10.14, 2.158], [7.718, 7.969, 5.603], [1.81, 6.704, 9.89], [0.81, 2.893, 7.008], [8.004, 7.413, 2.444], [7.363, 0.362, 9.116], [5.241, 9.792, 5.287], [4.041, 6.386, 7.624], [10.34, 0.98, 9.012], [4.048, 7.208, 4.737], [9.886, 4.967, 2.528], [10.355, 9.122, 4.98], [7.413, 1.694, 1.117], [5.465, 1.677, 3.688], [3.218, 4.269, 0.415], [1.576, 9.045, 1.212], [0.524, 2.68, 0.967], [7.075, 6.045, 8.023], [1.165, 6.91, 3.519], [3.478, 3.554, 8.148], [4.7, 0.726, 7.818]], "Sr": [[5.986, 8.006, 10.349], [1.704, 0.798, 4.039], [6.437, 4.633, 2.461], [9.556, 8.192, 9.99], [3.414, 4.033, 4.344], [8.084, 3.695, 5.754], [3.96, 1.239, 0.782], [9.179, 4.276, 9.489], [1.982, 9.661, 7.885]]}}, "run_times": ["a learned potential's quench at 7 K/ps in LAMMPS, 4 melts to a run, 4 runs (401 atoms): 3,422 to 3,602 s each on 4 vCPUs (AMD EPYC).", "a learned potential's quench of 6 small cells in LAMMPS (81 atoms): 215 s on 4 vCPUs (AMD EPYC).", "r²SCAN relaxation, 6 runs (79 to 81 atoms): 29 to 69 s each on 16 vCPUs (AMD EPYC, Intel Xeon).", "r²SCAN single point, 6 runs (79 to 81 atoms): 6 to 8 s each on 16 vCPUs (AMD EPYC, Intel Xeon).", "HSE06 single point, 6 runs (79 to 81 atoms): 11 to 37 s each on 16 vCPUs (AMD EPYC, Intel Xeon)."]}